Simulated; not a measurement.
{"material": "Fd-3m ZrMo₂(110) on Fdd2 Au₂O₃(010)", "family": "metals on semiconductors and insulators", "design": {"substrate": "Au2O3", "film": "ZrMo2", "fit": 1}, "method": "One abrupt interface between two stoichiometric slabs in vacuum, at 0 K, with the film strained to the substrate. Indices are on the axes of each space group's standard setting. Each crystal was relaxed beforehand in r²SCAN+rVV10 in VASP. The learned potential PET-MAD ranked its faces and endings, and with D3 chose the arrangement, and but for magnetic metals and some other magnets set the film's thinning and inner displacements and each slab's far face, which DFT holds as they are. r²SCAN+rVV10 in our DFT code (PAW, 480 eV, dipole correction) relaxed up to 6 Å on each side of the interface, and the same atoms of each slab alone, for up to three pairs of endings. The values are those of the pair with the highest work of separation less the cost of its two cuts, which is the potential's less what the bare slabs gain in DFT. Band edges are those of the unstrained bulk crystals in HSE06, plus any spin–orbit shift from r²SCAN in VASP, lined up by the atoms' potentials in each slab's middle, and followed to the interface along any field there.", "check_against_measurements": {"summary": "The barriers were compared with published measurements on 249 pairs, whatever face was measured and with a pair's two barriers related by its measured gap, and were 0.45 eV off for electrons and 0.53 for holes (root mean square), with the largest misses on wide gaps. Their differences between two substrates under one metal beat predicting none, though for electrons only narrowly without the gaps of over 5 eV, but those between two metals on one substrate didn't: they were 0.44 eV off against 0.38, though 70% of those measured at 0.2 eV or more had the right sign. The works were compared with those of 62 pairs, mostly from liquid drops on ceramics or glass and then raised by 28% (the median by which the solid metals' calculated surface energies exceed their liquids' measured surface tensions), and were 0.76 J/m² too high on average, most of all on nitrides, SiC and diamond, and their differences were worse than predicting none (1.04 against 0.54 J/m²). The dipole is unchecked. Where two metals' barriers were calculated to differ by 0.65 eV or more, the measured difference was typically a third of that, so a ranking of metals is the calculation's, and may not hold in real contacts. The 25 electron barriers that were calculated at 0.6 eV or less, with 1.5 eV or more for holes, were 0.5 eV too low on average. About a fifth of the library was added after this comparison: most of its magnets, ordered alloys and semimetals, every crystal of over 24 atoms, and those with Pr, Nd or a noble gas. Eleven electron barriers with those metals, seven of them Cr's, were then 0.77 eV off, or 0.43 without Cr on BN, which was 2.2 eV too low. Three more were stopped unfinished.", "properties": {"electron barrier": {"bar": "missed, with an error in a change of substrate of 0.63 eV, against a bar of 0.40 and 1.31 for predicting no change", "least_change_taken_as_resolved": "0.65 eV"}, "hole barrier": {"bar": "missed, with an error in a change of substrate of 0.80 eV, against a bar of 0.40 and 1.71 for predicting no change", "least_change_taken_as_resolved": "0.8 eV"}}, "failed": {"a barrier's change between two metals on one substrate": "an error of 0.44 eV, against a bar of 0.40 and 0.38 for predicting no change", "work of separation": "an error in a change of 1.04 J/m², against a bar of 0.45 and 0.54 for predicting no change"}}, "known_limit": "Against measurements of liquid metals on crystals with a gap, this method's works of separation did worse than predicting no change. They are those of ideal, clean faces, and can be many times the measured ones, above all on diamond, SiC and nitrides. Our DFT code often warns that a k-mesh, which is shifted off Γ, lacks the crystal's symmetry. For 107 bulk crystals with that warning, the HSE06 gaps were within 0.1 eV of VASP's. Its effect on the slabs is untested.", "warnings": ["Nothing tests how far the two crystals would react in time, or whether this interface could be grown. Other faces, endings or oxygen contents can give very different values."], "caution": "Some of these results are doubtful; see the notes after them.", "substrate": {"formula": "Au2O3", "space_group": "Fdd2", "lattice_lengths_A": [10.542, 12.862, 3.847], "face": "(010)", "cells_in_the_ending": 1, "outer_planes_before_relaxing": "O, Au at 0.5 Å, O at 1.1 Å, Au at 1.6 Å", "on_the_relaxed_bare_face": "each element's outermost atom lies at a depth of 0.0 Å for O and 0.5 Å for Au", "hse06_gap_eV": 2.5, "r2scan_rvv10_gap_without_spin_orbit_coupling_eV": 1.28, "spin_orbit_coupling_included": true, "bare_ionisation_energy_eV": 7.57, "bare_electron_affinity_eV": 5.07}, "film": {"formula": "ZrMo2", "space_group": "Fd-3m", "lattice_lengths_A": [7.587, 7.587, 7.587], "face": "(110)", "cells_in_the_ending": 1, "outer_planes_before_relaxing": "Zr₂Mo₂, Mo₂ at 1.3 Å, Zr₂Mo₂ at 2.7 Å", "on_the_relaxed_bare_face": "each element's outermost atom lies at a depth of 0.0 Å for Mo and 0.0 Å for Zr", "note": "The lattice lengths are the unstrained crystal's, and the bare levels the strained film's.", "bare_work_function_eV": 3.94}, "fit": "2 cells of ZrMo₂(110) on 4 of Au₂O₃(010), with [001] along [001], in 81.1 Å² and 200 atoms; the film is strained by +1.4% and −1.8% in the plane and +0.2% along its normal", "values": {"electron_barrier_eV": 1.63, "hole_barrier_eV": 0.87, "work_of_separation_J_per_m2": 7.95, "shortest_distance_across_A": 1.96, "interface_dipole_eV": -2.75}, "standard_errors": {"work_of_separation_J_per_m2": 0.09, "electron_barrier_eV": 0.37, "hole_barrier_eV": 0.37, "interface_dipole_eV": 0.36, "shortest_distance_across_A": 0.09}, "definitions": {"electron_barrier_eV": "The substrate's conduction edge less the Fermi level.", "hole_barrier_eV": "The Fermi level less the substrate's valence edge.", "work_of_separation_J_per_m2": "The energy to part the interface into two relaxed slabs, with the film still strained.", "shortest_distance_across_A": "The shortest distance between an atom of the substrate and one of the film.", "interface_dipole_eV": "How far joining raises the film's levels against the substrate's, from where a common vacuum level puts them.", "standard_errors": "Rough allowances for tied endings, a field in a slab, charge in r²SCAN's bands or a semimetal's gap on the k-mesh. They aren't statistical, and leave out the method's own error."}, "search": ["the learned potential PET-MAD, with D3's dispersion, relaxed 32 placings of 3 pairs of endings, and has a work of separation of 8.29 J/m² for this one", "Au₂O₃ ends, before relaxing and in one cell of its face, in O, Au at 0.5 Å, O at 1.1 Å, Au at 1.6 Å", "ZrMo₂ ends, before relaxing and in one cell of its face, in Zr₂Mo₂, Mo₂ at 1.3 Å, Zr₂Mo₂ at 2.7 Å"], "other_endings": ["in the same DFT with ZrMo₂ ending in Mo, Zr₂Mo₂ at 1.3 Å, Mo₂ at 2.7 Å (the cut goes through a plane of Mo₂, and leaves it partly filled, with Mo), which ranks 0.17 J/m² behind: electron barrier 1.10 eV, hole barrier 1.40 eV, dipole −2.06 eV and work of separation 7.79 J/m², with a bare work function of 4.11 eV for ZrMo₂ and Mo–O nearest across (its joined cell's furthest atom, of O, moved 2.74 Å; less sure, for states deep in a bare slab's gap, a rearranged joined cell and the start of a reaction or of mixing)", "in the same DFT with ZrMo₂ ending in Mo₂, Zr₂Mo₂ at 1.3 Å, Mo₂ at 2.7 Å, which ranks 0.24 J/m² behind: electron barrier 0.88 eV, hole barrier 1.62 eV, dipole −2.03 eV and work of separation 7.77 J/m², with a bare work function of 3.92 eV for ZrMo₂ and Mo–O nearest across (its joined cell's furthest atom, of O, moved 3.53 Å; less sure, for a field in a slab, states deep in a bare slab's gap, a rearranged joined cell and the start of a reaction or of mixing)", "another pair of endings ties with the first, in this ranking or in the potential's alone, so its values could have come first"], "bonding": "shortest distance across 1.96 Å (Zr–O, the film's atom first); contacts within 1.17 times their covalent radii and 0.7 Å of both atoms' shortest: Zr–O 13.6 per nm² at 1.96–2.11 Å, Mo–O 13.6 per nm² at 1.98–2.19 Å, Mo–Au 4.9 per nm² at 2.69–2.89 Å", "structure": {"cell_A": [[-7.694, 0.0, 0.0], [0.0, -10.542, 0.0], [0.0, 0.0, 48.0]], "symbols": "O Au O Au O O Au O Au O O Au O Au O O Au O Au O O Au O Au O O Au O Au O O Au O Au O O Au O Au O O Au O Au O O Au O Au O O Au O Au O O Au O Au O O Au O Au O O Au O Au O O Au O Au O O Au O Au O O Au O Au O O Au O Au O O Au O Au O O Au O Au O O Au O Au O O Au O Au O O Au O Au O O Au O Au O O Au O Au O O Au O Au O O Au O Au O O Au O Au O Mo Mo Zr Zr Mo Mo Mo Mo Zr Zr Mo Mo Mo Mo Zr Zr Mo Mo Mo Mo Zr Zr Mo Mo Mo Mo Zr Zr Mo Mo Mo Mo Zr Zr Mo Mo Mo Mo Zr Zr Mo Mo Mo Mo Zr Zr Mo Mo Mo Mo Zr Zr Mo Mo Mo Mo Zr Zr Mo Mo", "substrate_atoms": 140, "positions_from_the_learned_potential_A": [[-6.6, -2.61, 6.62], [-5.21, -3.88, 7.14], [-3.85, -5.28, 7.4], [-6.93, -1.42, 8.14], [-4.44, -2.82, 8.76], [-7.24, -0.18, 9.78], [-3.89, -4.04, 10.26], [-6.49, -2.64, 10.85], [-3.87, -1.23, 11.42], [-3.36, -5.08, 11.9], [-4.33, -2.44, 13.0], [-2.91, -3.87, 13.47], [-5.51, -5.27, 14.05], [-4.83, -1.4, 14.64], [-6.25, -2.83, 15.11], [-5.29, -0.19, 16.21], [-5.79, -4.04, 16.68], [-4.55, -2.64, 17.27], [-5.79, -1.23, 17.86], [-5.29, -5.08, 18.33], [-6.25, -2.44, 19.43], [-4.83, -3.87, 19.9], [-3.59, -5.27, 20.48], [-6.75, -1.4, 21.07], [-4.33, -2.83, 21.54], [-7.21, -0.19, 22.64], [-3.89, -4.05, 23.14], [-6.57, -2.61, 23.84], [-3.97, -1.22, 24.24], [-3.38, -5.17, 24.7], [-4.77, -2.05, 25.83], [-4.44, -3.81, 26.7], [-6.9, -5.04, 28.06], [-3.84, -1.12, 27.46], [-5.91, -3.05, 29.33], [-2.75, -2.61, 6.62], [-1.36, -3.88, 7.14], [-0.0, -5.28, 7.4], [-3.08, -1.42, 8.14], [-0.6, -2.82, 8.76], [-3.39, -0.18, 9.78], [-0.05, -4.04, 10.26], [-2.64, -2.64, 10.85], [-0.03, -1.23, 11.42], [-7.21, -5.08, 11.9], [-0.48, -2.44, 13.0], [-6.75, -3.87, 13.47], [-1.66, -5.27, 14.05], [-0.98, -1.4, 14.64], [-2.4, -2.83, 15.11], [-1.44, -0.19, 16.21], [-1.94, -4.04, 16.68], [-0.7, -2.64, 17.27], [-1.94, -1.23, 17.86], [-1.44, -5.08, 18.33], [-2.4, -2.44, 19.43], [-0.98, -3.87, 19.9], [-7.43, -5.27, 20.48], [-2.91, -1.4, 21.07], [-0.48, -2.83, 21.54], [-3.36, -0.19, 22.64], [-0.05, -4.03, 23.17], [-2.7, -2.64, 23.78], [-0.13, -1.15, 24.31], [-7.25, -5.05, 24.79], [-0.77, -2.01, 25.99], [-7.39, -3.58, 26.6], [-4.29, -5.36, 28.1], [-0.95, -1.33, 28.06], [-2.1, -3.85, 28.58], [-4.68, -7.88, 6.62], [-3.28, -9.15, 7.14], [-1.93, -0.0, 7.4], [-5.01, -6.69, 8.14], [-2.52, -8.09, 8.76], [-5.31, -5.45, 9.78], [-1.97, -9.31, 10.26], [-4.56, -7.91, 10.85], [-1.95, -6.51, 11.42], [-1.44, -10.35, 11.9], [-2.4, -7.71, 13.0], [-0.98, -9.14, 13.47], [-3.59, 0.0, 14.05], [-2.91, -6.67, 14.64], [-4.33, -8.1, 15.11], [-3.36, -5.46, 16.21], [-3.87, -9.31, 16.68], [-2.62, -7.91, 17.27], [-3.87, -6.51, 17.86], [-3.36, -10.35, 18.33], [-4.33, -7.71, 19.43], [-2.91, -9.14, 19.9], [-1.66, 0.0, 20.48], [-4.83, -6.67, 21.07], [-2.4, -8.1, 21.54], [-5.29, -5.46, 22.64], [-1.94, -9.34, 23.12], [-4.6, -7.88, 23.82], [-2.01, -6.55, 24.18], [-1.47, -10.3, 24.75], [-2.34, -7.86, 25.72], [-0.31, -7.86, 26.1], [-4.39, -8.92, 29.01], [-3.38, -6.73, 26.95], [-6.46, -7.94, 30.15], [-0.83, -7.88, 6.62], [-7.13, -9.15, 7.14], [-5.77, -0.0, 7.4], [-1.16, -6.69, 8.14], [-6.37, -8.09, 8.76], [-1.47, -5.45, 9.78], [-5.82, -9.31, 10.26], [-0.72, -7.91, 10.85], [-5.8, -6.51, 11.42], [-5.29, -10.35, 11.9], [-6.25, -7.71, 13.0], [-4.83, -9.14, 13.47], [-7.43, 0.0, 14.05], [-6.75, -6.67, 14.64], [-0.48, -8.1, 15.11], [-7.21, -5.46, 16.21], [-0.02, -9.31, 16.68], [-6.47, -7.91, 17.27], [-0.02, -6.51, 17.86], [-7.21, -10.35, 18.33], [-0.48, -7.71, 19.43], [-6.75, -9.14, 19.9], [-5.51, 0.0, 20.48], [-0.98, -6.67, 21.07], [-6.25, -8.1, 21.54], [-1.44, -5.46, 22.64], [-5.82, -9.27, 23.15], [-0.66, -7.93, 23.66], [-5.8, -6.42, 24.37], [-5.34, -10.35, 24.74], [-6.07, -7.37, 26.17], [-4.74, -9.24, 26.43], [-6.6, -10.2, 28.25], [-0.89, -6.52, 28.33], [-2.02, -9.18, 28.34], [-4.95, -3.77, 41.38], [-1.1, -1.14, 41.38], [-0.13, -3.77, 40.21], [-5.92, -1.13, 40.21], [-3.03, -2.46, 40.31], [-3.03, -5.09, 40.3], [-1.09, -1.13, 38.94], [-4.97, -3.77, 38.94], [-3.99, -1.13, 37.62], [-2.07, -3.77, 37.62], [-6.88, -5.09, 37.6], [-6.87, -2.45, 37.59], [-4.95, -3.77, 36.27], [-1.11, -1.13, 36.28], [-0.15, -3.77, 34.93], [-5.91, -1.13, 34.93], [-3.03, -2.45, 34.93], [-3.03, -5.09, 34.93], [-1.1, -1.11, 33.64], [-4.96, -3.78, 33.61], [-3.99, -1.13, 32.27], [-2.05, -3.75, 32.31], [-6.85, -5.05, 32.21], [-6.9, -2.42, 32.31], [-4.92, -3.74, 30.91], [-1.06, -1.14, 30.91], [-0.18, -3.77, 29.45], [-5.84, -1.04, 29.45], [-2.91, -2.44, 29.73], [-3.04, -5.11, 29.78], [-4.95, -9.04, 41.38], [-1.1, -6.41, 41.38], [-0.13, -9.04, 40.21], [-5.92, -6.4, 40.21], [-3.03, -7.73, 40.31], [-3.03, -10.36, 40.3], [-1.09, -6.4, 38.94], [-4.97, -9.04, 38.94], [-3.99, -6.4, 37.62], [-2.07, -9.04, 37.62], [-6.88, -10.36, 37.6], [-6.87, -7.72, 37.59], [-4.95, -9.04, 36.27], [-1.11, -6.4, 36.28], [-0.15, -9.04, 34.93], [-5.91, -6.4, 34.93], [-3.03, -7.72, 34.93], [-3.03, -10.36, 34.93], [-1.08, -6.4, 33.64], [-4.96, -9.04, 33.63], [-3.99, -6.42, 32.29], [-2.02, -9.05, 32.24], [-6.87, -10.39, 32.24], [-6.87, -7.72, 32.23], [-4.89, -9.01, 30.97], [-1.16, -6.33, 31.04], [-0.21, -9.18, 29.29], [-5.79, -6.22, 29.25], [-2.9, -7.75, 29.56], [-2.97, -10.37, 29.61]], "relaxed_positions_A": [[-6.6, -2.61, 6.62], [-5.21, -3.88, 7.14], [-3.85, -5.28, 7.4], [-6.93, -1.42, 8.14], [-4.44, -2.82, 8.76], [-7.24, -0.18, 9.78], [-3.89, -4.04, 10.26], [-6.49, -2.64, 10.85], [-3.87, -1.23, 11.42], [-3.36, -5.08, 11.9], [-4.33, -2.44, 13.0], [-2.91, -3.87, 13.47], [-5.51, -5.27, 14.05], [-4.83, -1.4, 14.64], [-6.25, -2.83, 15.11], [-5.29, -0.19, 16.21], [-5.79, -4.04, 16.68], [-4.55, -2.64, 17.27], [-5.79, -1.23, 17.86], [-5.29, -5.08, 18.33], [-6.25, -2.44, 19.43], [-4.83, -3.87, 19.9], [-3.59, -5.27, 20.48], [-6.75, -1.4, 21.07], [-4.33, -2.83, 21.54], [-7.21, -0.19, 22.64], [-3.89, -4.06, 23.14], [-6.59, -2.6, 23.8], [-4.0, -1.2, 24.22], [-3.39, -5.17, 24.71], [-4.85, -2.07, 25.77], [-4.48, -3.8, 26.65], [-6.9, -5.03, 28.01], [-3.85, -1.17, 27.4], [-6.0, -3.0, 29.38], [-2.75, -2.61, 6.62], [-1.36, -3.88, 7.14], [-0.0, -5.28, 7.4], [-3.08, -1.42, 8.14], [-0.6, -2.82, 8.76], [-3.39, -0.18, 9.78], [-0.05, -4.04, 10.26], [-2.64, -2.64, 10.85], [-0.03, -1.23, 11.42], [-7.21, -5.08, 11.9], [-0.48, -2.44, 13.0], [-6.75, -3.87, 13.47], [-1.66, -5.27, 14.05], [-0.98, -1.4, 14.64], [-2.4, -2.83, 15.11], [-1.44, -0.19, 16.21], [-1.94, -4.04, 16.68], [-0.7, -2.64, 17.27], [-1.94, -1.23, 17.86], [-1.44, -5.08, 18.33], [-2.4, -2.44, 19.43], [-0.98, -3.87, 19.9], [-7.43, -5.27, 20.48], [-2.91, -1.4, 21.07], [-0.48, -2.83, 21.54], [-3.36, -0.19, 22.64], [-0.05, -4.03, 23.17], [-2.73, -2.62, 23.75], [-0.14, -1.14, 24.3], [-7.24, -5.06, 24.81], [-0.84, -2.03, 25.94], [-7.43, -3.56, 26.6], [-4.3, -5.35, 28.04], [-0.98, -1.34, 28.02], [-2.12, -3.86, 28.54], [-4.68, -7.88, 6.62], [-3.28, -9.15, 7.14], [-1.93, -0.0, 7.4], [-5.01, -6.69, 8.14], [-2.52, -8.09, 8.76], [-5.31, -5.45, 9.78], [-1.97, -9.31, 10.26], [-4.56, -7.91, 10.85], [-1.95, -6.51, 11.42], [-1.44, -10.35, 11.9], [-2.4, -7.71, 13.0], [-0.98, -9.14, 13.47], [-3.59, 0.0, 14.05], [-2.91, -6.67, 14.64], [-4.33, -8.1, 15.11], [-3.36, -5.46, 16.21], [-3.87, -9.31, 16.68], [-2.62, -7.91, 17.27], [-3.87, -6.51, 17.86], [-3.36, -10.35, 18.33], [-4.33, -7.71, 19.43], [-2.91, -9.14, 19.9], [-1.66, 0.0, 20.48], [-4.83, -6.67, 21.07], [-2.4, -8.1, 21.54], [-5.29, -5.46, 22.64], [-1.94, -9.33, 23.12], [-4.6, -7.88, 23.81], [-2.02, -6.54, 24.17], [-1.46, -10.3, 24.75], [-2.35, -7.88, 25.7], [-0.33, -7.88, 26.09], [-4.45, -9.05, 28.97], [-3.37, -6.73, 26.93], [-6.51, -7.96, 30.07], [-0.83, -7.88, 6.62], [-7.13, -9.15, 7.14], [-5.77, -0.0, 7.4], [-1.16, -6.69, 8.14], [-6.37, -8.09, 8.76], [-1.47, -5.45, 9.78], [-5.82, -9.31, 10.26], [-0.72, -7.91, 10.85], [-5.8, -6.51, 11.42], [-5.29, -10.35, 11.9], [-6.25, -7.71, 13.0], [-4.83, -9.14, 13.47], [-7.43, 0.0, 14.05], [-6.75, -6.67, 14.64], [-0.48, -8.1, 15.11], [-7.21, -5.46, 16.21], [-0.02, -9.31, 16.68], [-6.47, -7.91, 17.27], [-0.02, -6.51, 17.86], [-7.21, -10.35, 18.33], [-0.48, -7.71, 19.43], [-6.75, -9.14, 19.9], [-5.51, 0.0, 20.48], [-0.98, -6.67, 21.07], [-6.25, -8.1, 21.54], [-1.44, -5.46, 22.64], [-5.82, -9.26, 23.14], [-0.67, -7.92, 23.67], [-5.81, -6.43, 24.37], [-5.36, -10.34, 24.74], [-6.08, -7.43, 26.2], [-4.88, -9.35, 26.51], [-6.69, -10.29, 28.19], [-0.9, -6.52, 28.3], [-2.05, -9.18, 28.31], [-4.97, -3.81, 41.39], [-1.12, -1.18, 41.39], [-0.15, -3.81, 40.22], [-5.95, -1.17, 40.22], [-3.05, -2.5, 40.32], [-3.05, -5.13, 40.31], [-1.11, -1.17, 38.95], [-4.99, -3.81, 38.95], [-4.01, -1.17, 37.63], [-2.09, -3.81, 37.63], [-6.9, -5.13, 37.61], [-6.89, -2.49, 37.6], [-4.97, -3.81, 36.28], [-1.13, -1.17, 36.29], [-0.17, -3.81, 34.94], [-5.94, -1.17, 34.94], [-3.05, -2.49, 34.94], [-3.05, -5.13, 34.94], [-1.12, -1.16, 33.63], [-4.97, -3.81, 33.6], [-4.01, -1.15, 32.24], [-2.09, -3.8, 32.28], [-6.88, -5.1, 32.2], [-6.92, -2.46, 32.28], [-4.96, -3.79, 30.9], [-1.1, -1.15, 30.91], [-0.22, -3.83, 29.41], [-5.82, -1.04, 29.43], [-2.94, -2.43, 29.69], [-3.09, -5.11, 29.73], [-4.97, -9.08, 41.39], [-1.12, -6.46, 41.39], [-0.15, -9.08, 40.22], [-5.95, -6.44, 40.22], [-3.05, -7.77, 40.32], [-3.05, -10.4, 40.31], [-1.11, -6.45, 38.95], [-4.99, -9.08, 38.95], [-4.01, -6.44, 37.63], [-2.09, -9.08, 37.63], [-6.9, -10.4, 37.61], [-6.89, -7.76, 37.6], [-4.97, -9.08, 36.28], [-1.13, -6.44, 36.29], [-0.17, -9.08, 34.94], [-5.94, -6.44, 34.94], [-3.05, -7.76, 34.94], [-3.05, -10.4, 34.94], [-1.11, -6.45, 33.62], [-4.96, -9.07, 33.6], [-4.0, -6.46, 32.25], [-2.07, -9.07, 32.19], [-6.88, -10.43, 32.21], [-6.9, -7.76, 32.22], [-4.96, -9.02, 30.94], [-1.17, -6.38, 30.99], [-0.25, -9.21, 29.24], [-5.8, -6.26, 29.18], [-2.95, -7.77, 29.52], [-2.99, -10.4, 29.58]], "largest_force_eV_per_A": 0.069}, "notes_on_the_results": {"warnings": ["Alone, the slab of Au₂O₃ has states deep in its gap, as a face that isn't fully reconstructed does. Its bare levels, the dipole and the work may therefore be far from a real surface's, and so may the line-up where the crystals hardly bond.", "The joined cell has rearranged, moving an atom of O in Au₂O₃ by 3.0 Å, and another search could end elsewhere.", "The crystals have begun to react or mix, and the values include that. These atoms have lost at least half of their shortest bonds to their own crystal, and are bonded to the other: 3 Au of Au₂O₃ (from O to Mo), 3 O of Au₂O₃ (from Au to Zr) and 3 O of Au₂O₃ (from Au to Mo)."]}, "run_times": ["structure search with the learned potential PET-MAD and D3 (200 atoms): 767 s on 16 vCPUs (AMD EPYC).", "r²SCAN+rVV10 potentials and edges of a bulk crystal in our DFT code (10 atoms): 10 s on 16 vCPUs (AMD EPYC).", "HSE06 band edges of a bulk crystal in our DFT code (10 atoms): 13 s on 16 vCPUs (AMD EPYC).", "r²SCAN+rVV10 relaxation of a slab in our DFT code, 8 runs (60 to 200 atoms): 84 to 2,782 s each on 16 vCPUs (AMD EPYC, Intel Xeon).", "r²SCAN+rVV10 single point of a slab in our DFT code, 3 runs (200 atoms): 644 to 888 s each on 60 vCPUs (Intel Xeon).", "r²SCAN+rVV10 single point of a slab in our DFT code, 4 runs (60 to 140 atoms): 86 to 255 s each on 16 vCPUs (AMD EPYC, Intel Xeon)."]}